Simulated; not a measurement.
{"formula": "Ca2Ni4AlSn3", "space_group": "P-4m2", "property": "plasma frequency and Fermi velocity", "method": {"name": "r²SCAN", "program": "The DFT code and BoltzTraP2 26.3.1", "known_error": "In our tests on 28 metals, its plasma frequencies missed the measured ones by 13% in the median and were mostly too high, most of all in the magnets Fe and FeSn, at 1.7 and 2.6 times the measured."}, "notes": ["BoltzTraP2 interpolated the bands from 680 irreducible k-points. The sums over the Fermi surface are at 300 K, without spin–orbit coupling. The plasma frequency is Drude's, unscreened. All electrons are taken to have one mean free path λ, which isn't calculated. Correlations that make electrons heavier are left out."], "values": {"plasma_frequency_eV": 4.59, "rms_fermi_velocity_1e5_m_per_s": 4.97, "resistivity_times_mean_free_path_1e-16_ohm_m2": 12.0, "lowest_plasma_frequency_eV": 3.79, "highest_plasma_frequency_eV": 4.94, "resistivity_times_mean_free_path_along_best_axis_1e-16_ohm_m2": 10.0, "resistivity_times_mean_free_path_along_worst_axis_1e-16_ohm_m2": 19.6}, "structure": {"cell": {"a": 4.276, "c": 10.339}, "sites": [["Ca", "2g", 0, 0.5, 0.2481], ["Ni", "1a", 0, 0, 0], ["Ni", "1b", 0.5, 0.5, 0], ["Ni", "2g", 0, 0.5, 0.6272], ["Al", "1c", 0.5, 0.5, 0.5], ["Sn", "1d", 0, 0, 0.5], ["Sn", "2g", 0, 0.5, 0.871]], "relaxed_in": "r²SCAN", "starting_structure": "a guess, made by putting other elements into a known structure and scaling its cell"}, "ground_state": {"method": "r²SCAN", "program": "dft", "energy_above_hull_meV_per_atom": 108, "magnetic_order": "none"}, "notes_on_the_results": {"notes": ["The plasma frequency is 4.94 eV in the ab plane and 3.79 along c, with a root mean square of 4.59. On their own k-mesh, these sums have 0.62 states per eV and atom at the Fermi level.", "The resistivity times λ is 10.0 × 10⁻¹⁶ Ω m² in the ab plane and 19.6 along c, with a harmonic mean of 12.0."]}, "run_times": {"this_property": ["r²SCAN single point with band energies (10 atoms, 256 k-points, bands at 50 k-points): 25 s on 4 vCPUs (AMD EPYC).", "r²SCAN single point with band energies, 6 runs (10 atoms, 256 k-points): from 17 s (bands at 276 k-points) to 36 s (bands at 320 k-points) on 16 vCPUs (AMD EPYC), summing to 2.7 min.", "BoltzTraP2, band interpolation and Boltzmann transport, 4 runs (10 atoms, 8 bands): from 3 s (50 irreducible k-points) to 8 s (680 irreducible k-points) on 4 vCPUs (AMD EPYC), summing to 21 s.", "Together these used 46 vCPU-minutes."]}}